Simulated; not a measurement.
{"series": "Diffusion of Ni along the Σ5 (310)[001] symmetric tilt boundary of metals", "what_changes": "the host", "about": "These values are gathered from the members' own records, and the series may have further members that aren't given here. A pair of members is compared in the methods that have both. The methods disagree on it if two put it in opposite orders, each by more than any stated margin, and it's otherwise too close to tell if one is within that margin. Signs are counted likewise. A percentage is null where the mean size is within the margin. Agreement between methods doesn't show that they're right.", "quantities": [{"quantity": "activation energy in the easiest direction, in eV", "methods_and_checks": ["r²SCAN forms and saddles in the DFT code, from a learned potential's search, with the other methods as single points on those structures, scaled to their own lattices. They're at 0 K, with one defect in a small periodic cell. Each activation energy counts from the lowest state in its own cell, so a boundary that binds the mover can have a higher one than the crystal and still carry more. H, B, C, N and O were made to travel only as interstitials. This sort missed its lab check, of activation energies in metals. Differences between guests in one metal were off by 0.41 eV, or 148% of their measured size. Differences between metals' self-diffusion were off by 0.50 eV, or 54% of their measured size. Most guests' measurements are of the triple product, which includes segregation, and were compared with the route's top over the guest in the perfect crystal. The median of three of our higher-energy boundaries stood for a polycrystal. Each was taken in its easiest direction, though a real polycrystal needs the harder ones too."], "members": [{"member": "Al (fcc)", "r²SCAN": 1.01, "PBEsol": 0.92, "RPBE": 0.81}, {"member": "Cu (fcc)", "r²SCAN": 0.77, "PBEsol": 0.76, "RPBE": 0.67}, {"member": "Mo (bcc)", "note": "For Ni as an interstitial, or on a site beside an interstitial Mo atom, at the boundary: at its highest point in either direction the two sides have sheared by 0.5 Å, which one defect couldn't do to a wide boundary, so that barrier may depend on the cell's width.", "r²SCAN": 1.79, "PBEsol": 1.65, "RPBE": 1.67}, {"member": "Rh (fcc)", "r²SCAN": 1.35, "PBEsol": 1.46, "RPBE": 1.25}, {"member": "Ag (fcc)", "r²SCAN": 0.66, "PBEsol": 0.72, "RPBE": 0.6}, {"member": "W (bcc)", "r²SCAN": 2.73, "PBEsol": 2.45, "RPBE": 2.39}], "agreement": {"margin": 0.05, "all methods": {"on_each_member's_sign": {"agree": 6, "disagree": 0}, "on_each_pair's_order": {"agree": 14, "disagree": 0, "too_close_to_tell": 1}}, "PBEsol against r²SCAN": {"on_each_member's_sign": {"agree": 6, "disagree": 0}, "on_each_pair's_order": {"agree": 14, "disagree": 0, "too_close_to_tell": 1}, "mean_difference": -0.0583, "mean_absolute_difference_as_percent_of_the_mean_size": 8.3, "mean_absolute_difference_in_changes_between_members_as_percent_of_their_mean_size": 19.1}, "RPBE against r²SCAN": {"on_each_member's_sign": {"agree": 6, "disagree": 0}, "on_each_pair's_order": {"agree": 15, "disagree": 0}, "mean_difference": -0.153, "mean_absolute_difference_as_percent_of_the_mean_size": 11.1, "mean_absolute_difference_in_changes_between_members_as_percent_of_their_mean_size": 12.5}}}, {"quantity": "segregation energy of the lowest state, in eV (negative where it's bound)", "methods_and_checks": ["r²SCAN forms and saddles in the DFT code, from a learned potential's search, with the other methods as single points on those structures, scaled to their own lattices. They're at 0 K, with one defect in a small periodic cell. Each activation energy counts from the lowest state in its own cell, so a boundary that binds the mover can have a higher one than the crystal and still carry more. H, B, C, N and O were made to travel only as interstitials. This sort missed its lab check, of activation energies in metals. Differences between guests in one metal were off by 0.41 eV, or 148% of their measured size. Differences between metals' self-diffusion were off by 0.50 eV, or 54% of their measured size. Most guests' measurements are of the triple product, which includes segregation, and were compared with the route's top over the guest in the perfect crystal. The median of three of our higher-energy boundaries stood for a polycrystal. Each was taken in its easiest direction, though a real polycrystal needs the harder ones too."], "members": [{"member": "Al (fcc)", "r²SCAN": -0.92, "PBEsol": -0.95, "RPBE": -0.79}, {"member": "Cu (fcc)", "r²SCAN": 0.0, "PBEsol": 0.0, "RPBE": 0.0}, {"member": "Mo (bcc)", "note": "For Ni as an interstitial, or on a site beside an interstitial Mo atom, at the boundary: at its highest point in either direction the two sides have sheared by 0.5 Å, which one defect couldn't do to a wide boundary, so that barrier may depend on the cell's width.", "r²SCAN": -0.75, "PBEsol": -0.72, "RPBE": -0.67}, {"member": "Rh (fcc)", "r²SCAN": -0.15, "PBEsol": -0.22, "RPBE": -0.17}, {"member": "Ag (fcc)", "r²SCAN": -0.31, "PBEsol": -0.28, "RPBE": -0.26}, {"member": "W (bcc)", "r²SCAN": -1.34, "PBEsol": -1.27, "RPBE": -1.08}], "agreement": {"margin": 0.05, "all methods": {"on_each_member's_sign": {"agree": 5, "disagree": 0, "too_close_to_tell": 1}, "on_each_pair's_order": {"agree": 15, "disagree": 0}}, "PBEsol against r²SCAN": {"on_each_member's_sign": {"agree": 5, "disagree": 0, "too_close_to_tell": 1}, "on_each_pair's_order": {"agree": 15, "disagree": 0}, "mean_difference": 0.005, "mean_absolute_difference_as_percent_of_the_mean_size": 6.6, "mean_absolute_difference_in_changes_between_members_as_percent_of_their_mean_size": 9.6}, "RPBE against r²SCAN": {"on_each_member's_sign": {"agree": 5, "disagree": 0, "too_close_to_tell": 1}, "on_each_pair's_order": {"agree": 15, "disagree": 0}, "mean_difference": 0.0833, "mean_absolute_difference_as_percent_of_the_mean_size": 15.6, "mean_absolute_difference_in_changes_between_members_as_percent_of_their_mean_size": 19.3}}}, {"quantity": "activation energy in the easiest direction less the perfect crystal's, in eV", "methods_and_checks": ["r²SCAN forms and saddles in the DFT code, from a learned potential's search, with the other methods as single points on those structures, scaled to their own lattices. They're at 0 K, with one defect in a small periodic cell. Each activation energy counts from the lowest state in its own cell, so a boundary that binds the mover can have a higher one than the crystal and still carry more. H, B, C, N and O were made to travel only as interstitials. This sort missed its lab check, of activation energies in metals. Differences between guests in one metal were off by 0.41 eV, or 148% of their measured size. Differences between metals' self-diffusion were off by 0.50 eV, or 54% of their measured size. Most guests' measurements are of the triple product, which includes segregation, and were compared with the route's top over the guest in the perfect crystal. The median of three of our higher-energy boundaries stood for a polycrystal. Each was taken in its easiest direction, though a real polycrystal needs the harder ones too."], "members": [{"member": "Al (fcc)", "r²SCAN": -0.74, "PBEsol": -0.71, "RPBE": -0.63}, {"member": "Cu (fcc)", "r²SCAN": -1.51, "PBEsol": -1.62, "RPBE": -1.3}, {"member": "Mo (bcc)", "note": "For Ni as an interstitial, or on a site beside an interstitial Mo atom, at the boundary: at its highest point in either direction the two sides have sheared by 0.5 Å, which one defect couldn't do to a wide boundary, so that barrier may depend on the cell's width.", "r²SCAN": -2.25, "PBEsol": -2.21, "RPBE": -1.96}, {"member": "Rh (fcc)", "r²SCAN": -2.08, "PBEsol": -2.31, "RPBE": -1.94}, {"member": "Ag (fcc)", "r²SCAN": -0.98, "PBEsol": -1.28, "RPBE": -0.86}, {"member": "W (bcc)", "r²SCAN": -2.34, "PBEsol": -2.32, "RPBE": -2.13}], "agreement": {"margin": 0.05, "all methods": {"on_each_member's_sign": {"agree": 6, "disagree": 0}, "on_each_pair's_order": {"agree": 13, "disagree": 1, "too_close_to_tell": 1}}, "PBEsol against r²SCAN": {"on_each_member's_sign": {"agree": 6, "disagree": 0}, "on_each_pair's_order": {"agree": 13, "disagree": 1, "too_close_to_tell": 1}, "mean_difference": -0.0917, "mean_absolute_difference_as_percent_of_the_mean_size": 7.4, "mean_absolute_difference_in_changes_between_members_as_percent_of_their_mean_size": 21.1}, "RPBE against r²SCAN": {"on_each_member's_sign": {"agree": 6, "disagree": 0}, "on_each_pair's_order": {"agree": 14, "disagree": 0, "too_close_to_tell": 1}, "mean_difference": 0.18, "mean_absolute_difference_as_percent_of_the_mean_size": 10.9, "mean_absolute_difference_in_changes_between_members_as_percent_of_their_mean_size": 10.0}}}, {"quantity": "activation energy of that mover's dilute flux in the easiest direction less the perfect crystal's, in eV (with the segregation energy counted)", "methods_and_checks": ["r²SCAN forms and saddles in the DFT code, from a learned potential's search, with the other methods as single points on those structures, scaled to their own lattices. They're at 0 K, with one defect in a small periodic cell. Each activation energy counts from the lowest state in its own cell, so a boundary that binds the mover can have a higher one than the crystal and still carry more. H, B, C, N and O were made to travel only as interstitials. This sort missed its lab check, of activation energies in metals. Differences between guests in one metal were off by 0.41 eV, or 148% of their measured size. Differences between metals' self-diffusion were off by 0.50 eV, or 54% of their measured size. Most guests' measurements are of the triple product, which includes segregation, and were compared with the route's top over the guest in the perfect crystal. The median of three of our higher-energy boundaries stood for a polycrystal. Each was taken in its easiest direction, though a real polycrystal needs the harder ones too."], "members": [{"member": "Al (fcc)", "r²SCAN": -1.66, "PBEsol": -1.66, "RPBE": -1.43}, {"member": "Cu (fcc)", "r²SCAN": -1.51, "PBEsol": -1.62, "RPBE": -1.31}, {"member": "Mo (bcc)", "note": "For Ni as an interstitial, or on a site beside an interstitial Mo atom, at the boundary: at its highest point in either direction the two sides have sheared by 0.5 Å, which one defect couldn't do to a wide boundary, so that barrier may depend on the cell's width.", "r²SCAN": -3.01, "PBEsol": -2.93, "RPBE": -2.62}, {"member": "Rh (fcc)", "r²SCAN": -2.23, "PBEsol": -2.53, "RPBE": -2.11}, {"member": "Ag (fcc)", "r²SCAN": -1.28, "PBEsol": -1.55, "RPBE": -1.11}, {"member": "W (bcc)", "r²SCAN": -3.68, "PBEsol": -3.59, "RPBE": -3.21}], "agreement": {"margin": 0.05, "all methods": {"on_each_member's_sign": {"agree": 6, "disagree": 0}, "on_each_pair's_order": {"agree": 14, "disagree": 0, "too_close_to_tell": 1}}, "PBEsol against r²SCAN": {"on_each_member's_sign": {"agree": 6, "disagree": 0}, "on_each_pair's_order": {"agree": 14, "disagree": 0, "too_close_to_tell": 1}, "mean_difference": -0.085, "mean_absolute_difference_as_percent_of_the_mean_size": 6.4, "mean_absolute_difference_in_changes_between_members_as_percent_of_their_mean_size": 18.2}, "RPBE against r²SCAN": {"on_each_member's_sign": {"agree": 6, "disagree": 0}, "on_each_pair's_order": {"agree": 15, "disagree": 0}, "mean_difference": 0.263, "mean_absolute_difference_as_percent_of_the_mean_size": 11.8, "mean_absolute_difference_in_changes_between_members_as_percent_of_their_mean_size": 14.3}}}]}